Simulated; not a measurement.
{"material": "P6₃/mcm Hf₅Si₃(10-10) on Ia-3 Y₂O₃(110)", "family": "metals on semiconductors and insulators", "design": {"substrate": "Y2O3", "film": "Hf5Si3", "fit": 1}, "method": "One abrupt interface between two stoichiometric slabs in vacuum, at 0 K, with the film strained to the substrate. Indices are on the axes of each space group's standard setting. Each crystal was relaxed beforehand in r²SCAN+rVV10 in VASP. The learned potential PET-MAD ranked its faces and endings, and with D3 chose the arrangement, and but for magnetic metals and some other magnets set the film's thinning and inner displacements and each slab's far face, which DFT holds as they are. r²SCAN+rVV10 in our DFT code (PAW, 480 eV, dipole correction) relaxed up to 6 Å on each side of the interface, and the same atoms of each slab alone, for up to three pairs of endings. The values are those of the pair with the highest work of separation less the cost of its two cuts, which is the potential's less what the bare slabs gain in DFT. Band edges are those of the unstrained bulk crystals in HSE06, plus any spin–orbit shift from r²SCAN in VASP, lined up by the atoms' potentials in each slab's middle, and followed to the interface along any field there.", "check_against_measurements": {"summary": "The barriers were compared with published measurements on 249 pairs, whatever face was measured and with a pair's two barriers related by its measured gap, and were 0.45 eV off for electrons and 0.53 for holes (root mean square), with the largest misses on wide gaps. Their differences between two substrates under one metal beat predicting none, though for electrons only narrowly without the gaps of over 5 eV, but those between two metals on one substrate didn't: they were 0.44 eV off against 0.38, though 70% of those measured at 0.2 eV or more had the right sign. The works were compared with those of 62 pairs, mostly from liquid drops on ceramics or glass and then raised by 28% (the median by which the solid metals' calculated surface energies exceed their liquids' measured surface tensions), and were 0.76 J/m² too high on average, most of all on nitrides, SiC and diamond, and their differences were worse than predicting none (1.04 against 0.54 J/m²). The dipole is unchecked. Where two metals' barriers were calculated to differ by 0.65 eV or more, the measured difference was typically a third of that, so a ranking of metals is the calculation's, and may not hold in real contacts. The 25 electron barriers that were calculated at 0.6 eV or less, with 1.5 eV or more for holes, were 0.5 eV too low on average. About a fifth of the library was added after this comparison: most of its magnets, ordered alloys and semimetals, every crystal of over 24 atoms, and those with Pr, Nd or a noble gas. Eleven electron barriers with those metals, seven of them Cr's, were then 0.77 eV off, or 0.43 without Cr on BN, which was 2.2 eV too low. Three more were stopped unfinished.", "properties": {"electron barrier": {"bar": "missed, with an error in a change of substrate of 0.63 eV, against a bar of 0.40 and 1.31 for predicting no change", "least_change_taken_as_resolved": "0.65 eV"}, "hole barrier": {"bar": "missed, with an error in a change of substrate of 0.80 eV, against a bar of 0.40 and 1.71 for predicting no change", "least_change_taken_as_resolved": "0.8 eV"}}, "failed": {"a barrier's change between two metals on one substrate": "an error of 0.44 eV, against a bar of 0.40 and 0.38 for predicting no change", "work of separation": "an error in a change of 1.04 J/m², against a bar of 0.45 and 0.54 for predicting no change"}}, "known_limit": "Against measurements of liquid metals on crystals with a gap, this method's works of separation did worse than predicting no change. They are those of ideal, clean faces, and can be many times the measured ones, above all on diamond, SiC and nitrides.", "warnings": ["Only those faces of Y₂O₃ that have small cells were tried, so it may have one of lower energy.", "Nothing tests how far the two crystals would react in time, or whether this interface could be grown. Other faces, endings or oxygen contents can give very different values."], "caution": "Some of these results are doubtful; see the notes after them.", "substrate": {"formula": "Y2O3", "space_group": "Ia-3", "lattice_lengths_A": [10.585, 10.585, 10.585], "face": "(110)", "cells_in_the_ending": 1, "outer_planes_before_relaxing": "YO₃, Y₃O₂ at 0.4 Å, O at 0.6 Å, Y₃O₃ at 2.1 Å", "on_the_relaxed_bare_face": "each element's outermost atom lies at a depth of 0.0 Å for O and 0.2 Å for Y", "hse06_gap_eV": 5.68, "r2scan_rvv10_gap_without_spin_orbit_coupling_eV": 4.61, "spin_orbit_coupling_included": true, "bare_ionisation_energy_eV": 6.09, "bare_electron_affinity_eV": 0.41}, "film": {"formula": "Hf5Si3", "space_group": "P6_3/mcm", "lattice_lengths_A": [7.846, 7.846, 5.456], "face": "(10-10)", "cells_in_the_ending": 1, "outer_planes_before_relaxing": "Hf₂, Hf₂ at 0.5 Å, Si₂ at 0.9 Å, Si₂ at 2.4 Å", "on_the_relaxed_bare_face": "each element's outermost atom lies at a depth of 0.0 Å for Hf and 0.8 Å for Si", "note": "The lattice lengths are the unstrained crystal's, and the bare levels the strained film's.", "bare_work_function_eV": 4.17}, "fit": "2 cells of Hf₅Si₃(10-10) on 1 of Y₂O₃(110), with [1-21-3] along [1-1-1], in 79.2 Å² and 164 atoms; the film is strained by −3.0% and −4.6% in the plane and +2.4% along its normal", "values": {"electron_barrier_eV": 0.74, "hole_barrier_eV": 4.94, "work_of_separation_J_per_m2": 2.13, "shortest_distance_across_A": 2.07, "interface_dipole_eV": 3.02}, "standard_errors": {"work_of_separation_J_per_m2": 0.02, "electron_barrier_eV": 0.3, "hole_barrier_eV": 0.3, "interface_dipole_eV": 0.41, "shortest_distance_across_A": 0.03}, "definitions": {"electron_barrier_eV": "The substrate's conduction edge less the Fermi level.", "hole_barrier_eV": "The Fermi level less the substrate's valence edge.", "work_of_separation_J_per_m2": "The energy to part the interface into two relaxed slabs, with the film still strained.", "shortest_distance_across_A": "The shortest distance between an atom of the substrate and one of the film.", "interface_dipole_eV": "How far joining raises the film's levels against the substrate's, from where a common vacuum level puts them.", "standard_errors": "Rough allowances for tied endings, a field in a slab, charge in r²SCAN's bands or a semimetal's gap on the k-mesh. They aren't statistical, and leave out the method's own error."}, "search": ["the learned potential PET-MAD, with D3's dispersion, relaxed 48 placings of 6 pairs of endings, and has a work of separation of 2.26 J/m² for this one", "Y₂O₃ ends, before relaxing and in one cell of its face, in YO₃, Y₃O₂ at 0.4 Å, O at 0.6 Å, Y₃O₃ at 2.1 Å", "Hf₅Si₃ ends, before relaxing and in one cell of its face, in Hf₂, Hf₂ at 0.5 Å, Si₂ at 0.9 Å, Si₂ at 2.4 Å"], "other_endings": ["in the same DFT with Y₂O₃ ending in Y₃O₃, YO₃ at 0.4 Å, YO₃ at 1.9 Å, Y₃O₂ at 2.2 Å and Hf₅Si₃ ending in Hf₂Si₂, Hf₂ at 1.7 Å, Hf₂ at 2.3 Å, Si₂ at 2.7 Å, which ranks 0.04 J/m² behind: electron barrier 1.33 eV, hole barrier 4.35 eV, dipole +2.20 eV and work of separation 2.09 J/m², with a bare ionisation energy of 5.92 eV for Y₂O₃, a bare work function of 3.78 eV for Hf₅Si₃ and Hf–O nearest across (its joined cell's furthest atom, of O, moved 1.88 Å; less sure, for a rearranged joined cell)", "in the same DFT with Y₂O₃ ending in Y₃O₃, YO₃ at 0.4 Å, YO₃ at 1.9 Å, Y₃O₂ at 2.2 Å, which ranks 0.05 J/m² behind: electron barrier 0.88 eV, hole barrier 4.80 eV, dipole +3.05 eV and work of separation 2.09 J/m², with a bare ionisation energy of 5.92 eV for Y₂O₃ and Hf–O nearest across (its joined cell's furthest atom, of Y, moved 0.75 Å)", "another pair of endings ties with the first, in this ranking or in the potential's alone, so its values could have come first"], "bonding": "shortest distance across 2.07 Å (Hf–O, the film's atom first); contacts within 1.17 times their covalent radii and 0.7 Å of both atoms' shortest: Hf–O 11.4 per nm² at 2.07–2.60 Å, Hf–Y 5.0 per nm² at 2.86–3.51 Å, Si–Y 2.5 per nm² at 2.92–3.18 Å", "structure": {"cell_A": [[9.167, 0.0, 0.0], [-3.056, 8.643, 0.0], [0.0, 0.0, 44.8]], "symbols": "Y O O O Y Y O O O Y O Y O O Y Y O O Y O Y O O O Y Y O O O Y O Y O O Y Y O O Y O Y O O O Y Y O O O Y O Y O O Y Y O O Y O Y O O O Y Y O O O Y O Y O O Y Y O O Y O Y O O O Y Y O O O Y O Y O O Y Y O O Y O Hf Hf Si Si Hf Hf Hf Hf Si Si Si Si Hf Hf Hf Hf Hf Hf Si Si Hf Hf Hf Hf Si Si Si Si Hf Hf Hf Hf Hf Hf Si Si Hf Hf Hf Hf Si Si Si Si Hf Hf Hf Hf Hf Hf Si Si Hf Hf Hf Hf Si Si Si Si Hf Hf Hf Hf", "substrate_atoms": 100, "positions_from_the_learned_potential_A": [[1.74, 5.12, 6.92], [5.42, 8.01, 6.88], [5.15, 0.82, 6.87], [3.93, 5.14, 6.96], [4.38, 2.93, 7.12], [-1.75, 7.26, 7.13], [6.49, 3.27, 7.27], [2.05, 3.07, 7.2], [-0.43, 5.52, 7.08], [7.31, 1.18, 7.29], [-0.76, 8.55, 8.5], [4.39, 6.61, 8.5], [2.04, 6.4, 8.63], [-0.49, 2.27, 8.78], [-1.5, 4.28, 8.75], [1.5, 8.62, 8.81], [6.6, 6.33, 8.9], [4.02, 2.17, 9.14], [1.69, 2.01, 9.1], [6.79, 0.09, 9.15], [-1.33, 7.4, 10.51], [6.59, 3.25, 10.56], [4.07, 5.61, 10.54], [-0.47, 5.26, 10.64], [1.73, 5.68, 10.74], [7.82, 1.37, 10.72], [2.05, 3.47, 10.81], [0.84, 7.84, 10.89], [0.85, 0.79, 10.9], [4.4, 3.39, 10.96], [3.92, 8.64, 12.27], [7.44, 4.46, 12.35], [-2.33, 6.71, 12.36], [3.78, 1.84, 12.51], [4.58, 6.48, 12.59], [1.53, 2.16, 12.59], [-0.73, 2.48, 12.67], [2.33, 6.25, 12.83], [1.73, 8.5, 12.84], [5.25, 4.33, 12.91], [7.84, 0.94, 14.22], [2.19, 3.52, 14.3], [-0.86, 5.12, 14.31], [0.99, 0.85, 14.38], [-1.73, 7.28, 14.46], [4.38, 2.96, 14.46], [0.47, 7.7, 14.55], [5.12, 7.38, 14.62], [5.64, 1.08, 14.63], [1.33, 5.54, 14.71], [5.38, 4.23, 16.02], [1.33, 2.3, 16.09], [8.17, 2.12, 16.1], [2.58, 6.62, 16.25], [4.58, 0.0, 16.34], [-1.53, 4.32, 16.34], [3.53, 2.02, 16.42], [-2.06, 6.52, 16.57], [4.78, 6.34, 16.58], [0.73, 4.41, 16.66], [4.78, 3.1, 17.96], [0.47, 7.56, 18.04], [0.99, 1.27, 18.05], [5.64, 0.94, 18.12], [7.84, 1.36, 18.21], [1.73, 5.68, 18.21], [5.12, 7.79, 18.29], [6.97, 3.52, 18.36], [3.92, 5.13, 18.37], [-1.73, 7.7, 18.45], [0.86, 4.32, 19.78], [4.39, 0.16, 19.78], [3.79, 2.41, 19.89], [6.85, 6.2, 20.05], [1.54, 2.17, 20.03], [4.6, 6.47, 20.06], [2.35, 6.84, 20.22], [8.46, 1.9, 20.35], [-1.33, 4.2, 20.23], [2.22, 0.03, 20.54], [1.76, 5.23, 21.68], [5.27, 7.74, 21.9], [5.26, 0.87, 21.73], [4.04, 5.13, 21.83], [4.38, 2.96, 22.03], [-1.74, 7.32, 22.02], [6.62, 3.37, 21.96], [2.03, 3.04, 22.08], [-0.41, 5.55, 22.03], [7.4, 1.13, 22.18], [-0.91, 8.44, 24.02], [4.41, 6.41, 23.63], [2.07, 6.3, 23.7], [-0.71, 2.13, 23.82], [-1.3, 4.27, 23.53], [1.46, 8.36, 23.41], [6.64, 6.14, 24.16], [3.77, 2.02, 24.22], [1.51, 2.01, 23.92], [3.6, 8.54, 24.02], [5.78, 2.01, 37.8], [4.35, 6.26, 37.8], [1.89, 4.77, 37.93], [-0.92, 3.5, 37.93], [3.51, 3.61, 36.2], [6.62, 4.65, 36.2], [3.54, 8.45, 35.63], [2.01, 6.29, 35.62], [4.65, 6.05, 35.18], [5.48, 2.22, 35.18], [2.43, 4.37, 33.7], [7.7, 3.89, 33.7], [6.59, 6.29, 33.26], [5.07, 4.13, 33.26], [3.56, 6.82, 32.75], [6.57, 1.45, 32.75], [2.69, 4.19, 30.98], [7.44, 4.08, 30.98], [4.95, 2.6, 30.98], [5.18, 5.66, 30.98], [6.59, 1.41, 29.26], [3.57, 6.84, 29.22], [6.59, 6.3, 28.68], [5.06, 4.15, 28.72], [7.68, 3.83, 28.3], [2.48, 4.44, 28.22], [5.56, 2.2, 26.88], [4.52, 6.1, 26.78], [0.49, 4.1, 26.52], [8.1, 2.03, 25.96], [6.55, 4.74, 26.03], [3.62, 3.52, 25.82], [-0.33, 6.33, 37.8], [1.3, 1.94, 37.8], [8.0, 0.45, 37.93], [2.13, 7.82, 37.93], [-2.6, 7.93, 36.2], [3.56, 0.33, 36.2], [0.48, 4.13, 35.63], [8.12, 1.97, 35.62], [1.59, 1.73, 35.18], [-0.63, 6.54, 35.18], [8.54, 0.05, 33.7], [1.59, 8.21, 33.7], [3.54, 1.97, 33.26], [-1.05, 8.45, 33.26], [0.51, 2.5, 32.75], [0.46, 5.77, 32.75], [5.75, 8.51, 30.98], [1.33, 8.4, 30.98], [-1.16, 6.92, 30.98], [2.13, 1.34, 30.98], [0.47, 5.75, 29.26], [0.5, 2.49, 29.25], [3.51, 1.98, 28.69], [-1.04, 8.45, 28.73], [1.6, 8.17, 28.22], [8.55, 0.08, 28.09], [-0.54, 6.53, 26.87], [1.46, 1.66, 26.85], [3.48, 8.47, 26.1], [1.94, 6.21, 25.84], [3.49, 0.4, 25.97], [-2.41, 7.81, 25.68]], "relaxed_positions_A": [[1.74, 5.12, 6.92], [5.42, 8.01, 6.88], [5.15, 0.82, 6.87], [3.93, 5.14, 6.96], [4.38, 2.93, 7.12], [-1.75, 7.26, 7.13], [6.49, 3.27, 7.27], [2.05, 3.07, 7.2], [-0.43, 5.52, 7.08], [7.31, 1.18, 7.29], [-0.76, 8.55, 8.5], [4.39, 6.61, 8.5], [2.04, 6.4, 8.63], [-0.49, 2.27, 8.78], [-1.5, 4.28, 8.75], [1.5, 8.62, 8.81], [6.6, 6.33, 8.9], [4.02, 2.17, 9.14], [1.69, 2.01, 9.1], [6.79, 0.09, 9.15], [-1.33, 7.4, 10.51], [6.59, 3.25, 10.56], [4.07, 5.61, 10.54], [-0.47, 5.26, 10.64], [1.73, 5.68, 10.74], [7.82, 1.37, 10.72], [2.05, 3.47, 10.81], [0.84, 7.84, 10.89], [0.85, 0.79, 10.9], [4.4, 3.39, 10.96], [3.92, 8.64, 12.27], [7.44, 4.46, 12.35], [-2.33, 6.71, 12.36], [3.78, 1.84, 12.51], [4.58, 6.48, 12.59], [1.53, 2.16, 12.59], [-0.73, 2.48, 12.67], [2.33, 6.25, 12.83], [1.73, 8.5, 12.84], [5.25, 4.33, 12.91], [7.84, 0.94, 14.22], [2.19, 3.52, 14.3], [-0.86, 5.12, 14.31], [0.99, 0.85, 14.38], [-1.73, 7.28, 14.46], [4.38, 2.96, 14.46], [0.47, 7.7, 14.55], [5.12, 7.38, 14.62], [5.64, 1.08, 14.63], [1.33, 5.54, 14.71], [5.38, 4.23, 16.02], [1.33, 2.3, 16.09], [8.17, 2.12, 16.1], [2.58, 6.62, 16.25], [4.58, 0.0, 16.34], [-1.53, 4.32, 16.34], [3.53, 2.02, 16.42], [-2.06, 6.52, 16.57], [4.78, 6.34, 16.58], [0.73, 4.41, 16.66], [4.78, 3.1, 17.96], [0.47, 7.56, 18.04], [0.99, 1.27, 18.05], [5.64, 0.94, 18.12], [7.84, 1.36, 18.21], [1.73, 5.68, 18.21], [5.12, 7.79, 18.29], [6.97, 3.52, 18.36], [3.92, 5.13, 18.37], [-1.73, 7.7, 18.45], [0.87, 4.31, 19.75], [4.38, 0.18, 19.81], [3.78, 2.41, 19.84], [6.84, 6.19, 20.01], [1.56, 2.17, 20.05], [4.58, 6.47, 20.07], [2.33, 6.83, 20.19], [8.45, 1.89, 20.32], [-1.32, 4.19, 20.24], [2.2, 0.01, 20.51], [1.77, 5.21, 21.7], [5.25, 7.74, 21.87], [5.24, 0.9, 21.73], [4.04, 5.13, 21.79], [4.4, 2.98, 22.18], [-1.76, 7.3, 22.01], [6.64, 3.37, 21.93], [2.04, 3.01, 22.07], [-0.42, 5.55, 21.99], [7.38, 1.13, 22.19], [-0.97, 8.43, 23.92], [4.41, 6.4, 23.62], [2.06, 6.31, 23.65], [-0.7, 2.15, 23.8], [-1.31, 4.29, 23.54], [1.38, 8.36, 23.38], [6.62, 6.2, 24.11], [3.76, 1.91, 24.22], [1.51, 2.0, 23.94], [3.59, 8.54, 24.01], [5.76, 1.99, 37.82], [4.33, 6.24, 37.82], [1.87, 4.75, 37.95], [-0.94, 3.48, 37.95], [3.49, 3.59, 36.22], [6.6, 4.63, 36.22], [3.52, 8.44, 35.65], [1.99, 6.28, 35.64], [4.63, 6.03, 35.2], [5.46, 2.2, 35.2], [2.42, 4.36, 33.72], [7.68, 3.87, 33.72], [6.57, 6.28, 33.28], [5.05, 4.11, 33.28], [3.54, 6.8, 32.77], [6.55, 1.43, 32.77], [2.68, 4.17, 31.0], [7.42, 4.06, 31.0], [4.93, 2.58, 31.0], [5.17, 5.65, 31.0], [6.56, 1.38, 29.28], [3.56, 6.83, 29.24], [6.59, 6.27, 28.67], [5.03, 4.14, 28.72], [7.64, 3.78, 28.31], [2.46, 4.44, 28.21], [5.55, 2.19, 26.9], [4.52, 6.11, 26.78], [0.43, 4.1, 26.54], [8.06, 1.99, 25.95], [6.52, 4.72, 26.04], [3.63, 3.52, 25.81], [-0.35, 6.31, 37.82], [1.28, 1.92, 37.82], [7.98, 0.43, 37.95], [2.12, 7.8, 37.95], [-2.62, 7.91, 36.22], [3.54, 0.31, 36.22], [0.46, 4.11, 35.65], [8.1, 1.95, 35.64], [1.58, 1.71, 35.2], [-0.65, 6.52, 35.2], [8.53, 0.03, 33.72], [1.57, 8.2, 33.72], [3.52, 1.95, 33.28], [-1.06, 8.44, 33.28], [0.49, 2.48, 32.77], [0.44, 5.75, 32.77], [5.73, 8.49, 31.0], [1.31, 8.38, 31.0], [-1.18, 6.91, 31.0], [2.11, 1.32, 31.0], [0.44, 5.71, 29.29], [0.49, 2.49, 29.28], [3.49, 1.97, 28.7], [-1.07, 8.44, 28.73], [1.57, 8.15, 28.26], [8.53, 0.05, 28.12], [-0.5, 6.56, 26.87], [1.42, 1.64, 26.84], [3.45, 8.45, 26.08], [1.95, 6.16, 25.78], [3.52, 0.44, 25.99], [-2.38, 7.77, 25.64]], "largest_force_eV_per_A": 0.04}, "notes_on_the_results": {"warnings": ["The slab of Y₂O₃ carries a field, by which its levels are put 0.26 eV lower at the interface than in its middle. The values are less sure for that."]}, "run_times": ["structure search with the learned potential PET-MAD and D3 (164 atoms): 474 s on 16 vCPUs (AMD EPYC).", "r²SCAN+rVV10 potentials and edges of a bulk crystal in our DFT code (40 atoms): 9 s on 16 vCPUs (AMD EPYC).", "HSE06 band edges of a bulk crystal in our DFT code (40 atoms): 12 s on 60 vCPUs (AMD EPYC).", "r²SCAN+rVV10 relaxation of a slab in our DFT code, 6 runs (64 to 164 atoms): 64 to 1,310 s each on 16 vCPUs (Intel Xeon).", "r²SCAN+rVV10 single point of a slab in our DFT code, 7 runs (64 to 164 atoms): 94 to 765 s each on 16 vCPUs (Intel Xeon).", "r²SCAN+rVV10 relaxation of a slab in our DFT code (164 atoms): 3,752 s on 16 vCPUs (Intel Xeon)."]}